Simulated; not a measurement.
{"property": "local vibrational modes of a defect", "host": "litharge-type SnO", "formula": "SnO", "defect": "In on a site of Sn paired with N on a site of O", "symbol": "In_Sn–N_O", "charge": "0", "space_group_of_the_host": "P4/nmm", "series": ["Local modes of N on a site of O paired with another defect, in litharge-type SnO", "Local modes of In_Sn–N_O in litharge-type SnO, by charge", "Local modes of In_Sn–N_O(0) across hosts"], "method": "Every value is calculated by DFT, and not measured, in the plane-wave PAW program VASP 6.6.1, and is in the meta-GGA r²SCAN unless it's under another method's name. The cell has 72 sites, on the lattice of r²SCAN in our DFT code, with one mean-value k-point, a cutoff of 500 eV and the PAW files In_d, N_GW_new, O_GW_new and Sn_d. Each run began with a rough one in PBEsol. The form and spin that it starts from were the lowest at this charge in HSE06, in a search of many sites, shapes and spins in our DFT code, on an earlier build, in which this charge is stable for some Fermi levels. That leaves out states whose carrier spreads into the host's bands. Such a search misses a lower form in about 4% of cases. r²SCAN relaxed that start, and moved the light atom (N#1) by ±0.02 Å along three axes. The other force constants began as the perfect supercell's in r²SCAN, with guessed springs for new bonds. Those that a local mode needs were then calculated, by further moves along it, until at least 95% of it lay along calculated moves. That analysis is by our own code. To compare methods, the screened hybrid HSE06 and the GGAs PBEsol and RPBE were each set to relax the defect in that cell, and to move it there along the highest of those modes, up to three (only the highest of a degenerate set), allowing for a small change in their shape. All keep that one lattice. Each method's own would change its values. There is no dispersion term, spin–orbit coupling, temperature or zero-point expansion of the lattice.", "lab_check": "For modes of heavier atoms, r²SCAN passed a check against 45 measured lines in semiconductors, with none in an oxide. It found no mode for one. Its harmonic values of the rest were 2.0% off on average and 9% at worst, and its changes between defects in one host were 8% off, with the right sign in 269 of the 270 that were over 3%. HSE06 was about 2% off, and PBEsol and RPBE 3 to 4% too low. Over both H and heavier atoms, 45 isotope shifts were 4.6% off. Most of the measured lines were read in abstracts, reviews and tables, and no mode in a gap of the host's bands was among them.", "known_error": "In 95 defects in oxides, nitrides and other crystals with wide gaps, a cell of about twice this size changed local modes by 0.5% on average and 2.6% at most, but for one that relaxed otherwise. A 2×2×2 k-mesh changed those of about 120 defects by 0.2% on average and 3% at most. Harder PAW files at 950 eV changed 115 defects' modes by 0.5% on average and 7% at most. Moving every atom changed three defects' by at most 0.2%. A mode near a band's edge can count as local in one cell and not in another, and one can be missed if it's weakly localised, above all in a gap, or if it lies mostly on a displaced neighbour. Under 1,000 cm⁻¹ HSE06's values, which come from its forces, are now and then rough. ", "definitions": "A local mode here lies outside the perfect crystal's phonon bands (over 1% above their top, or in a gap and 2.5% clear of them), and has at least 30% of its kinetic energy on the light atoms and their neighbours. The defect's other atoms may have modes of their own, which are given apart, and only where they were calculated and lie over 2% above the bands. The point group is that of the atoms within about 3 Å of the defect, to 0.05 Å. Modes that it makes degenerate are given as one, at their mean, since the cell's shape and its k-points can split them, and can lower the point group too. Wavenumbers are harmonic unless they're called anharmonic, and are for each element's commonest isotope. Whether a mode shows in infrared absorption or Raman scattering isn't calculated. A light atom's force constants and own wavenumbers are with every other atom held, along its three principal axes, and aren't lines of a spectrum. Its quartiles are those of the wavenumbers among which its kinetic energy along that axis is shared once all atoms move. Inside the host's bands these are rough, since they rest mostly on the perfect crystal's force constants, and are no sharp lines. A small v is a vacancy.", "notes": ["The perfect host's force constants were calculated with the PAW file Sn_d_GW in place of Sn_d."], "structure_in_r²SCAN": {"shape": "One In lies on a 4-fold site of Sn, with 1 N at 2.21 Å and 3 O at 2.28 to 2.33 Å. One N lies on a 4-fold site of O, with 3 Sn at 2.15 to 2.16 Å, 1 In at 2.21 Å and 2 O at 2.77 Å. Those two atoms are 2.21 Å apart.", "point_group": "Cs", "atoms_Å": {"N#1": "0.000 0.000 0.000", "Sn#2": "-0.025 1.841 1.119", "Sn#3": "1.844 -0.005 -1.118", "Sn#4": "-0.026 -1.843 1.122", "In#5": "-1.887 -0.011 -1.143", "O#6": "1.948 -1.966 0.010", "O#7": "-1.970 -1.999 0.034", "O#8": "-1.966 1.990 0.039"}, "largest_force_left_eV/Å": 0.005}, "electrons_in_r²SCAN": {"net_spin_μB": 0, "least_gap_within_one_spin_at_the_k_point_eV": 0.47, "energies_of_other_net_spins_above_it_unrelaxed_eV": {"2 μB": 0.36}}, "top_of_the_host's_phonon_bands_in_r²SCAN": "535 cm⁻¹, from the force constants of a perfect cell of 120 sites. Those lack the long-range field of the longest longitudinal optical waves, which may lie higher, or in a gap. Without that field a gap among the optical bands can also close, and a mode in it then isn't listed.", "local_modes": [{"r²SCAN_wavenumber_cm⁻¹": 581, "degeneracy": 1, "lies": "9% above the host's phonon bands", "shares_of_its_kinetic_energy": {"N#1": 0.76, "O#6": 0.07, "O#8": 0.06, "O#7": 0.03}, "moves_for_a_longest_of_1": {"N#1": "0.18 -0.98 -0.06", "O#6": "-0.24 0.15 -0.02", "O#7": "0.18 0.07 -0.03", "O#8": "-0.22 0.15 0.00"}, "changes_of_bonds_with_those_moves": {"N#1–Sn#2": 0.91, "N#1–Sn#3": -0.19, "N#1–Sn#4": -0.84, "N#1–In#5": 0.12}, "direction_of_N#1's_move": "87° from the c axis", "isotopes_in_r²SCAN": [{"change": "¹⁵N in place of ¹⁴N at N#1", "wavenumber_cm⁻¹": 566, "shift_cm⁻¹": -14.5}], "by_method_cm⁻¹": {"r²SCAN": 581, "HSE06": 577, "PBEsol": 558, "RPBE": 566}, "methods'_range_as_%_of_their_mean": 3.9}, {"r²SCAN_wavenumber_cm⁻¹": 573, "degeneracy": 1, "lies": "7% above the host's phonon bands", "shares_of_its_kinetic_energy": {"N#1": 0.69, "O#7": 0.07, "O#8": 0.05, "O#6": 0.03}, "moves_for_a_longest_of_1": {"N#1": "-0.96 -0.20 0.22", "O#6": "0.07 -0.19 0.02", "O#7": "0.13 0.27 0.06", "O#8": "0.04 -0.24 0.08"}, "changes_of_bonds_with_those_moves": {"N#1–Sn#3": 0.98, "N#1–Sn#4": -0.31, "N#1–In#5": -0.73}, "direction_of_N#1's_move": "77° from the c axis", "isotopes_in_r²SCAN": [{"change": "¹⁵N in place of ¹⁴N at N#1", "wavenumber_cm⁻¹": 560, "shift_cm⁻¹": -12.7}], "by_method_cm⁻¹": {"r²SCAN": 573, "HSE06": 589, "PBEsol": 553, "RPBE": 553}, "methods'_range_as_%_of_their_mean": 6.5}], "light_atoms_in_r²SCAN": [{"atom": "N#1", "neighbours_Å": {"Sn#2": 2.155, "Sn#3": 2.156, "Sn#4": 2.158, "In#5": 2.206}, "principal_axes": [{"axis": "0.13 -0.99 -0.05", "force_constant_eV/Å²": 15.1, "own_wavenumber_cm⁻¹": 541, "quartiles_cm⁻¹": [580, 580, 580]}, {"axis": "0.96 0.14 -0.23", "force_constant_eV/Å²": 14.4, "own_wavenumber_cm⁻¹": 529, "quartiles_cm⁻¹": [500, 570, 570]}, {"axis": "0.24 -0.02 0.97", "force_constant_eV/Å²": 9.7, "own_wavenumber_cm⁻¹": 434, "quartiles_cm⁻¹": [440, 450, 460]}]}], "bonds_by_method_Å": {"mean from N#1 to Sn#2, Sn#3 and Sn#4": {"r²SCAN": 2.156, "HSE06": 2.157, "PBEsol": 2.162, "RPBE": 2.169}}, "host_crystal": {"primitive_cell_Å": ["3.8079 0.0000 0.0000", "0.0000 3.8079 0.0000", "0.0000 0.0000 4.9387"], "supercell_matrices": {"72 sites": [[-1, 1, -2], [3, 0, 0], [-1, -3, 0]]}}, "run_times": ["r²SCAN relaxation, force constants and local modes, in VASP, in the small cell (72 atoms): 2,875 s on 16 vCPUs (Intel Xeon).", "HSE06 relaxation and displacements, in VASP, in the small cell (72 atoms): 4,430 s on 32 vCPUs (AMD EPYC).", "PBEsol relaxation and displacements, in VASP, in the small cell (72 atoms): 843 s on 16 vCPUs (Intel Xeon).", "RPBE relaxation and displacements, in VASP, in the small cell (72 atoms): 882 s on 16 vCPUs (Intel Xeon).", "r²SCAN single point at another spin, in VASP, in the small cell (72 atoms): 287 s on 16 vCPUs (AMD EPYC)."]}